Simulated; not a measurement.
{"film": "amorphous Ga₂O₃", "defect": "an added O₂ molecule", "method": "Plane-wave PAW DFT in our DFT code, at the one k-point (¼, ¼, ¼) and at the film's own fixed lattice. r²SCAN found the structures, with the middle of a smooth cutoff at 330 eV in the searches and then at 540 eV. HSE06, DD-PBE0 and HISS are single points at those structures, at 510 eV. DD-PBE0 has 1/ε∞ = 0.307 of exact exchange, by the film's calculated ε∞, and HISS is a double range-separated hybrid. An even number of electrons was relaxed without spin, and then tested for a lower magnetic state in r²SCAN, but not in the hybrids. \"HSE06, relaxed\" is no single point, but has each structure converged again in HSE06. At each charge DFT relaxed starting structures about the site. Where a first round of those gave a form of the wanted sort, with an even number of electrons, a learned potential proposed more. The lowest form of that sort was taken, which needn't be the lowest in the cell. Where hops were searched, it then settled, step by step, into any lower minimum that it reaches with its charge kept, either over less than 0.2 eV or, if that minimum is no hop away, by a way no higher than its lowest hop. The film wasn't annealed about it. The two added O stay bonded: as a molecule at 0, a superoxide at −1 and a peroxide at −2. Unlike other even forms, the molecule was relaxed with spin, as a triplet, and has to keep at least 1.4 of its spin of 2 on its own atoms. Two separate added O may lie lower, and so may the charge −4, as two oxide ions. The first starts lay within about 3.5 Å of the chosen O, and were followed wherever they relaxed to. No dispersion correction was added, which would lower a molecule's energy in the film. Its turning and rattling are treated as harmonic vibrations, which is crude in a wide void. A hop moves the defect by over 1.5 Å, or changes which anions are bonded to each other. It keeps its charge all the way, and in r²SCAN has a barrier back of at least 0.15 eV. Ways on which the charge leaves for a band weren't aimed at, and don't count. A hop may only cross the void that it's in, and leaving that can take several times as much, so the lowest doesn't show how mobile it is. It starts beside its cell's widest void, so the barriers to leaving that are probably higher than those between narrower places. Only the triplet's moves to other voids were aimed at, and at most sites only to those in which the molecule has at least 1.6 of its spin. That shuts out narrow voids, and any where it shares its spin with the film's O. A way counts if it keeps 1.4 at every minimum, though it may have less at a saddle. Splitting, or bonding to the film's O as a singlet, may be easier. A hop's barrier is r²SCAN's highest saddle over the start, with no zero-point energy or correction for images. Where it has several, those within 0.1 eV of that one were tested too, and some lower ones, as where its prefactor is large. Its rate adds the waiting time over any of them that lengthens the wait by a quarter or more in some method. An untested one may still be the slowest. A rate is along that one way, and counts no time in any minimum but the start. A hop's end may fall further. A single hop may be undone, so these aren't the activation energies of diffusion. Rates are from harmonic transition-state theory with quantum modes and no thermal expansion, times Skodje and Truhlar's tunnelling factor for a parabolic barrier. A prefactor is one saddle's rate divided by exp(−barrier/kT), so it includes the zero-point energy, which the barrier leaves out. Every method's rate has r²SCAN's prefactor, in which any other mode within 15 cm⁻¹ of zero counts as 15. A hop is a site's lowest of its sort in r²SCAN, even where the defect would sooner ionise. A site has no value where none of that sort was converged, and may have none where its search suggests a lower one, so those that have one needn't be typical. Nor has it one in a method in which the hop is shallow, with a filled level at its start or a counted saddle over the conduction edge or within 0.3 eV of it. Of a site's hops that end with the same sort of bonds among anions, only the lowest counts, and none does where a lower way was left unjoined. Two sites that lead to one form and hop count once. Each quantity is over the sites that have it in all the methods shown, if there are at least four, and a method that lacks over a fifth of its sites isn't shown. Any groups are by the metals about the defect's anion at the start.", "film's_making": "The film is modelled by 8 cubic, periodic and stoichiometric cells of 180 atoms, with no surface and no hydrogen of their own. A learned potential cooled each from a melt, at 10 K/ps from 1,900 to 700 K, at no pressure. r²SCAN relaxed the cells to zero pressure, though a cube keeps a shear stress of about 1 GPa, and aged them: it put a vacancy (neutral, and +2) or a proton at each O, or a hydride beside each metal atom, relaxed, undid that and relaxed again, and kept any form that was over 0.04 eV lower with no O–O or metal–metal bond. A wider search can still find lower ones. A sputtered or ALD film isn't made so, and its structure may differ.", "known_errors": {"hops": "At 14 sites of seven such defects in two compositions, r²SCAN's search was repeated with about twice the starts and paths. Two, of F and Cl in an O's place, found lower starts and hadn't ended. Of the others' 14 lowest barriers, eight stayed within 0.05 eV, and six fell, by 3 to 23%, so a lower hop is often missed. Converged again in cells four times as large, in r²SCAN at the lower cutoff, 13 barriers moved by 0.06 eV (root mean square; 4% of their mean), and one of them by about 20%. Another, which moves 26 atoms, didn't converge there. At the same structures, 94 r²SCAN barriers, none of them O₂'s, differed in VASP by 0.05 eV (root mean square; 4% of their mean), and the oxide ion's by 9%. Against the RPA at the same structures, 131 barriers of F, Cl, N₂ and the oxide ion differed by 8% in r²SCAN, 4% in HSE06, 5% in DD-PBE0 and 14% in HISS (root mean squares, over their mean of 1.3 eV). These defects' prefactors weren't tested, and nor was the harmonic approximation."}, "lab_check": {"hops": "We know of no measured barrier or rate that is surely this defect's, so these values are unchecked."}, "density_g/cm³": 5.26, "sites": "8 in 8 cells, each an O that was chosen beside its cell's widest void", "sites_at_which_a_hop_was_found,_by_charge": {"0": 4}, "the barrier of the lowest hop found at charge 0 (O₂ moves to another place), in eV": {"sites": 4, "mean": {"r²SCAN": 2.61, "HSE06": 2.81, "DD-PBE0": 2.85, "HISS": 2.95, "HSE06, relaxed": 2.79}, "standard_deviation": {"r²SCAN": 0.67, "HSE06": 0.79, "DD-PBE0": 0.79, "HISS": 0.8, "HSE06, relaxed": 0.78}, "least": {"r²SCAN": 2.1, "HSE06": 2.18, "DD-PBE0": 2.16, "HISS": 2.17, "HSE06, relaxed": 2.18}, "most": {"r²SCAN": 3.53, "HSE06": 3.83, "DD-PBE0": 3.82, "HISS": 3.86, "HSE06, relaxed": 3.81}, "note": "Those that have it needn't be typical. At 4 of them, in some method and with electrons at the conduction edge, the defect may sooner change its charge."}, "log10 of the rate per second of the lowest hop found at charge 0 (O₂ moves to another place), at 100 °C": {"sites": 4, "mean": {"r²SCAN": -23.3, "HSE06": -26.0, "DD-PBE0": -26.5, "HISS": -27.9, "HSE06, relaxed": -25.7}, "standard_deviation": {"r²SCAN": 10.7, "HSE06": 12.2, "DD-PBE0": 12.1, "HISS": 12.0, "HSE06, relaxed": 12.2}}, "log10 of the rate per second of the lowest hop found at charge 0 (O₂ moves to another place), at 250 °C": {"sites": 4, "mean": {"r²SCAN": -13.2, "HSE06": -15.1, "DD-PBE0": -15.4, "HISS": -16.4, "HSE06, relaxed": -14.9}, "standard_deviation": {"r²SCAN": 8.1, "HSE06": 9.1, "DD-PBE0": 9.0, "HISS": 9.0, "HSE06, relaxed": 9.1}}, "log10 of the rate per second of the lowest hop found at charge 0 (O₂ moves to another place), at 400 °C": {"sites": 4, "mean": {"r²SCAN": -7.6, "HSE06": -9.1, "DD-PBE0": -9.3, "HISS": -10.1, "HSE06, relaxed": -8.9}, "standard_deviation": {"r²SCAN": 6.6, "HSE06": 7.4, "DD-PBE0": 7.4, "HISS": 7.3, "HSE06, relaxed": 7.4}}}